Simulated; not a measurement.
{"series": "Sn clusters on Si(111), with one CH₃ on each top Si atom", "what_changes": "the number of atoms", "about": "These values are gathered from the members' own records, and the series may have further members that aren't given here. A pair of members is compared in the methods that have both. The methods disagree on it if two put it in opposite orders, each by more than any stated margin, and it's otherwise too close to tell if one is within that margin. Signs are counted likewise. A percentage is null where the mean size is within the margin. Agreement between methods doesn't show that they're right.", "quantities": [{"quantity": "binding of the last atom, against a lone adatom, in eV", "methods_and_checks": ["Slab DFT in our DFT code, on the lowest flat and heaped clusters that a search with learned potentials and DFT found. Each semilocal method relaxed those, and any hybrid's or VASP's values are single points. A positive binding is a gain. One that breaks or much stretches a bond of the slab counts as reacted, and is used only where no other was found, or where most clusters react. A cluster is heaped if an atom sits on top of others, or stands over 1.2 Å above one and clearly further from the slab, so an upright one counts. Any other is called flat, and can be tilted, puckered or even three-dimensional. Either may be a saddle. This method missed our own marks against measurements. In r²SCAN+rVV10, dimers' binding on metals had a median error of 47% (0.09 eV; always guessing the measured median gives 34%), too strong in 6 of 14, with the right sign in 10 of 11 changes over 0.1 eV. Lone atoms' binding, nearly all on metals, had a median error of 26% (0.53 eV; always guessing the measured median gives 15%), too strong in 21 of 26, with the right sign in 48 of 62 changes over 0.1 eV. Whether the flat cluster of six is the lower gave the observed wetting in 50 of 59 pairs, and wrongly said 'wets' in 9 and 'does not wet' in 0, while guessing that metals alone are wetted gets 50. No nitride, silica or passivated face was among these. The search can miss a form's lowest cluster, and the slab, its mesh or a sheet's cell can be too small. A search of twice the effort from another seed, on 25 random pairs whose surface mostly stays intact, ended over 0.1 eV lower for 8 of 129 structures and as much higher for 1 (by at most 1.2 eV, or 11% of that one's binding against free atoms). It found 6 forms that the first hadn't, and missed 3. With a denser mesh (and a metal one layer thicker) or a wider sheet, the binding per atom of 12 clusters of four against free atoms moved by at most 0.09 eV (2%). Heaped less flat moved by at most 0.11 eV (10% of its mean size), but for one case whose new search missed the lowest heap, by 2.0 eV."], "members": [{"member": "2 atoms", "note": "A cluster on top may be only metastable, and bindings can't be compared between metals here. Its own record lists doubts.", "r²SCAN+rVV10": 2.03, "PBEsol": 2.26, "rev-vdW-DF2": 2.18, "HSE06+D3(BJ)": 1.98}, {"member": "3 atoms", "note": "A cluster on top may be only metastable, and bindings can't be compared between metals here. Its own record lists doubts.", "r²SCAN+rVV10": 2.7, "PBEsol": 2.93, "rev-vdW-DF2": 2.68}, {"member": "4 atoms", "note": "A cluster on top may be only metastable, and bindings can't be compared between metals here. Its own record lists doubts.", "r²SCAN+rVV10": 3.23, "PBEsol": 3.55, "rev-vdW-DF2": 3.31}, {"member": "5 atoms", "note": "Its flat form's atoms differ in height by 1.0 Å, so that form isn't a level layer. A cluster on top may be only metastable, and bindings can't be compared between metals here. Its own record lists doubts.", "r²SCAN+rVV10": 2.8, "PBEsol": 3.15, "rev-vdW-DF2": 2.76}, {"member": "6 atoms", "note": "A cluster on top may be only metastable, and bindings can't be compared between metals here. Its own record lists doubts.", "r²SCAN+rVV10": 3.26, "PBEsol": 3.51, "rev-vdW-DF2": 3.19}], "agreement": {"margin": 0.05, "all methods": {"on_each_member's_sign": {"agree": 5, "disagree": 0}, "on_each_pair's_order": {"agree": 9, "disagree": 0, "too_close_to_tell": 1}}, "PBEsol against r²SCAN+rVV10": {"on_each_member's_sign": {"agree": 5, "disagree": 0}, "on_each_pair's_order": {"agree": 9, "disagree": 0, "too_close_to_tell": 1}, "mean_difference": 0.276, "mean_absolute_difference_as_percent_of_the_mean_size": 9.8, "mean_absolute_difference_in_changes_between_members_as_percent_of_their_mean_size": 11.0}, "rev-vdW-DF2 against r²SCAN+rVV10": {"on_each_member's_sign": {"agree": 5, "disagree": 0}, "on_each_pair's_order": {"agree": 9, "disagree": 0, "too_close_to_tell": 1}, "mean_difference": 0.02, "mean_absolute_difference_as_percent_of_the_mean_size": 2.6, "mean_absolute_difference_in_changes_between_members_as_percent_of_their_mean_size": 18.7}}}, {"quantity": "heaped less flat, for the whole cluster (positive if flat is lower), in eV", "methods_and_checks": ["Slab DFT in our DFT code, on the lowest flat and heaped clusters that a search with learned potentials and DFT found. Each semilocal method relaxed those, and any hybrid's or VASP's values are single points. A positive binding is a gain. One that breaks or much stretches a bond of the slab counts as reacted, and is used only where no other was found, or where most clusters react. A cluster is heaped if an atom sits on top of others, or stands over 1.2 Å above one and clearly further from the slab, so an upright one counts. Any other is called flat, and can be tilted, puckered or even three-dimensional. Either may be a saddle. This method missed our own marks against measurements. In r²SCAN+rVV10, dimers' binding on metals had a median error of 47% (0.09 eV; always guessing the measured median gives 34%), too strong in 6 of 14, with the right sign in 10 of 11 changes over 0.1 eV. Lone atoms' binding, nearly all on metals, had a median error of 26% (0.53 eV; always guessing the measured median gives 15%), too strong in 21 of 26, with the right sign in 48 of 62 changes over 0.1 eV. Whether the flat cluster of six is the lower gave the observed wetting in 50 of 59 pairs, and wrongly said 'wets' in 9 and 'does not wet' in 0, while guessing that metals alone are wetted gets 50. No nitride, silica or passivated face was among these. The search can miss a form's lowest cluster, and the slab, its mesh or a sheet's cell can be too small. A search of twice the effort from another seed, on 25 random pairs whose surface mostly stays intact, ended over 0.1 eV lower for 8 of 129 structures and as much higher for 1 (by at most 1.2 eV, or 11% of that one's binding against free atoms). It found 6 forms that the first hadn't, and missed 3. With a denser mesh (and a metal one layer thicker) or a wider sheet, the binding per atom of 12 clusters of four against free atoms moved by at most 0.09 eV (2%). Heaped less flat moved by at most 0.11 eV (10% of its mean size), but for one case whose new search missed the lowest heap, by 2.0 eV."], "members": [{"member": "3 atoms", "note": "A cluster on top may be only metastable, and bindings can't be compared between metals here. Its own record lists doubts.", "r²SCAN+rVV10": 0.02, "PBEsol": -0.01, "rev-vdW-DF2": 0.01}, {"member": "4 atoms", "note": "A cluster on top may be only metastable, and bindings can't be compared between metals here. Its own record lists doubts.", "r²SCAN+rVV10": 0.22, "PBEsol": 0.08, "rev-vdW-DF2": 0.19, "HSE06+D3(BJ)": 0.29}, {"member": "5 atoms", "note": "Its flat form's atoms differ in height by 1.0 Å, so that form isn't a level layer. A cluster on top may be only metastable, and bindings can't be compared between metals here. Its own record lists doubts.", "r²SCAN+rVV10": -0.87, "PBEsol": -1.1, "rev-vdW-DF2": -0.93}, {"member": "6 atoms", "note": "A cluster on top may be only metastable, and bindings can't be compared between metals here. Its own record lists doubts.", "r²SCAN+rVV10": -1.44, "PBEsol": -1.58, "rev-vdW-DF2": -1.32, "HSE06+D3(BJ)": -1.33}], "agreement": {"margin": 0.05, "all methods": {"on_each_member's_sign": {"agree": 3, "disagree": 0, "too_close_to_tell": 1}, "on_each_pair's_order": {"agree": 6, "disagree": 0}}, "PBEsol against r²SCAN+rVV10": {"on_each_member's_sign": {"agree": 3, "disagree": 0, "too_close_to_tell": 1}, "on_each_pair's_order": {"agree": 6, "disagree": 0}, "mean_difference": -0.135, "mean_absolute_difference_as_percent_of_the_mean_size": 21.2, "mean_absolute_difference_in_changes_between_members_as_percent_of_their_mean_size": 10.2}, "rev-vdW-DF2 against r²SCAN+rVV10": {"on_each_member's_sign": {"agree": 3, "disagree": 0, "too_close_to_tell": 1}, "on_each_pair's_order": {"agree": 6, "disagree": 0}, "mean_difference": 0.005, "mean_absolute_difference_as_percent_of_the_mean_size": 8.6, "mean_absolute_difference_in_changes_between_members_as_percent_of_their_mean_size": 9.5}, "HSE06+D3(BJ) against r²SCAN+rVV10": {"on_each_member's_sign": {"agree": 2, "disagree": 0}, "on_each_pair's_order": {"agree": 1, "disagree": 0}, "mean_difference": 0.09, "mean_absolute_difference_as_percent_of_the_mean_size": 10.8, "mean_absolute_difference_in_changes_between_members_as_percent_of_their_mean_size": 2.4}}}]}